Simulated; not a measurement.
{"series": "Ta at the Σ5 (310)[001] symmetric tilt boundary of fcc metals", "what_changes": "the host", "about": "These values are gathered from the members' own records, and the series may have further members that aren't given here. A pair of members is compared in the methods that have both. The methods disagree on it if two put it in opposite orders, each by more than any stated margin, and it's otherwise too close to tell if one is within that margin. Signs are counted likewise. A percentage is null where the mean size is within the margin. Agreement between methods doesn't show that they're right.", "quantities": [{"quantity": "segregation energy, in eV: the guest's lowest form at the boundary less its lowest in the bulk, so negative where it's bound", "methods_and_checks": ["r²SCAN relaxations, from a learned potential's search, with the other methods as single points on those structures, scaled to their own lattices. They're at 0 K, with one guest in a small periodic cell. In our tests on 14 cases in metals, twice the area moved the lowest segregation energy by 0.04 eV on average (6% of the mean size, and at most 0.20 eV), and the change in the work of separation by 0.05 eV on average (5% of the mean size, and at most 0.39 eV). Harder searches on other potentials found a form over 0.05 eV lower, in the bulk or at the boundary, in none of 40 random cases, and on the faces in 1 of 40. This sort missed its lab check, of segregation energies in metals. Differences between guests' enthalpies in one metal were off by 0.43 eV, or 139% of their measured size. The median of three of our higher-energy boundaries stood for a polycrystal. Ours is the lowest site's energy at 0 K, while a measurement is made hot, and averages over many sites."], "members": [{"member": "Cu", "r²SCAN": -1.1, "PBEsol": -1.1, "RPBE": -0.82}, {"member": "Rh", "r²SCAN": -0.23, "PBEsol": -0.22, "RPBE": -0.2}, {"member": "Ir", "r²SCAN": -0.35, "PBEsol": -0.33, "RPBE": -0.31}], "agreement": {"margin": 0.05, "all methods": {"on_each_member's_sign": {"agree": 3, "disagree": 0}, "on_each_pair's_order": {"agree": 3, "disagree": 0}}, "PBEsol against r²SCAN": {"on_each_member's_sign": {"agree": 3, "disagree": 0}, "on_each_pair's_order": {"agree": 3, "disagree": 0}, "mean_difference": 0.01, "mean_absolute_difference_as_percent_of_the_mean_size": 1.8, "mean_absolute_difference_in_changes_between_members_as_percent_of_their_mean_size": 2.3}, "RPBE against r²SCAN": {"on_each_member's_sign": {"agree": 3, "disagree": 0}, "on_each_pair's_order": {"agree": 3, "disagree": 0}, "mean_difference": 0.117, "mean_absolute_difference_as_percent_of_the_mean_size": 20.8, "mean_absolute_difference_in_changes_between_members_as_percent_of_their_mean_size": 28.7}}}, {"quantity": "change in the ideal work of separation, in eV for each guest, when the boundary is parted into two free faces, with the guest in its lowest form on or just under either face", "methods_and_checks": ["r²SCAN relaxations, from a learned potential's search, with the other methods as single points on those structures, scaled to their own lattices. They're at 0 K, with one guest in a small periodic cell. In our tests on 14 cases in metals, twice the area moved the lowest segregation energy by 0.04 eV on average (6% of the mean size, and at most 0.20 eV), and the change in the work of separation by 0.05 eV on average (5% of the mean size, and at most 0.39 eV). Harder searches on other potentials found a form over 0.05 eV lower, in the bulk or at the boundary, in none of 40 random cases, and on the faces in 1 of 40. This sort passed its lab check, of the sign of a guest's effect on cohesion in metals. Most of those measurements are loose, and the size of the change is unchecked."], "members": [{"member": "Cu", "r²SCAN": 0.76, "PBEsol": 0.77, "RPBE": 0.5}, {"member": "Rh", "r²SCAN": -0.15, "PBEsol": -0.15, "RPBE": -0.15}, {"member": "Ir", "r²SCAN": 0.03, "PBEsol": 0.04, "RPBE": 0.03}], "agreement": {"margin": 0.05, "all methods": {"on_each_member's_sign": {"agree": 2, "disagree": 0, "too_close_to_tell": 1}, "on_each_pair's_order": {"agree": 3, "disagree": 0}}, "PBEsol against r²SCAN": {"on_each_member's_sign": {"agree": 2, "disagree": 0, "too_close_to_tell": 1}, "on_each_pair's_order": {"agree": 3, "disagree": 0}, "mean_difference": 0.00667, "mean_absolute_difference_as_percent_of_the_mean_size": 2.1, "mean_absolute_difference_in_changes_between_members_as_percent_of_their_mean_size": 1.1}, "RPBE against r²SCAN": {"on_each_member's_sign": {"agree": 2, "disagree": 0, "too_close_to_tell": 1}, "on_each_pair's_order": {"agree": 3, "disagree": 0}, "mean_difference": -0.0867, "mean_absolute_difference_as_percent_of_the_mean_size": 27.7, "mean_absolute_difference_in_changes_between_members_as_percent_of_their_mean_size": 28.6}}}]}